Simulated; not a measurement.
{"formula": "RaCaGe", "space_group": "P4/nmm", "property": "orbital make-up of the electronic states", "method": {"name": "r²SCAN, with Löwdin's projections of the states", "program": "our DFT code", "known_error": "In our tests on 61 crystals, our DFT code and VASP agreed within 0.05 eV on a centre and 1 point on a share nine times in ten, but another choice of orbitals often changes a share by 10 to 60% of itself, and typically moves a centre by 0.1 eV, or by 0.3 for an early metal's d and 0.7 for a metal's p."}, "notes": ["Our DFT code projects the states on free atoms' orbitals, made orthogonal by Löwdin's method, and our own script averages over energy, so counts and shares are approximate.", "A shell's centre is the mean energy of the middle 80% of its filled states, over all its element's atoms, and its marks are the means around their 10% and 90% points. Its count includes its share of the bonds, so a formally empty shell has one too.", "Energies are from the valence-band top, and states are counted down to −17 eV. A shell may have gaps between its marks, so its centre is a mean and needn't be a level. Weight in a distant band can pull a mark far out, and the centre too.", "The shares of the highest filled and the lowest empty state are means over any states that are degenerate with them. Those within 0.3 eV can differ, since a flatter band nearby can outweigh that state.", "The rest of the states lies in shells that aren't named, such as most elements' outer s, or in no orbital, as between the atoms. Most metals' empty p shells aren't projected on, so their neighbours' counts and shares take in part of that weight.", "The empty d shells of Ra and Ca are projected on for the shares, and not for the counts.", "The d shells of Ra and Ca are wide enough to take in part of the neighbours' states, so their weight in the filled states can be too high.", "The values leave out spin–orbit coupling.", "The remaining notes are on the crystal's structure and ground state.", "Nearly all the compounds of Ra from which the hull is built are copies of like elements' compounds, so a missing competing phase is likelier than usual."], "caution": "The crystal's structure or ground state is in some doubt; see the notes after the results.", "structure": {"origin_choice": 2, "cell": {"a": 5.139, "c": 8.11}, "sites": [["Ra", "2c", 0.25, 0.25, 0.3617], ["Ca", "2a", 0.75, 0.25, 0], ["Ge", "2c", 0.25, 0.25, 0.7884]], "relaxed_in": "r²SCAN", "starting_structure": "a guess, made by putting other elements into another crystal's structure, with its cell estimated from like compounds, by learned potentials and a fit to DFT's volumes"}, "values": {"filled_shells": {"Ge 4s": {"electrons_per_atom": 1.7, "centre_eV": -7.07, "lower_mark_eV": -7.3, "upper_mark_eV": -6.4}, "Ge 4p": {"electrons_per_atom": 4.4, "centre_eV": -0.82, "lower_mark_eV": -1.9, "upper_mark_eV": -0.3}}, "shares_within_0.3_eV_of_the_valence_band_top_percent": {"Ge 4p": 68, "Ca 3d": 15, "Ra 6d": 11, "the rest": 5}, "shares_within_0.3_eV_of_the_conduction_band_bottom_percent": {"Ra 6d": 80, "Ge 4p": 9, "Ca 3d": 7, "the rest": 3}, "shares_of_the_highest_filled_state_percent": {"Ge 4p": 86, "Ra 6d": 4, "Ca 3d": 3, "the rest": 6}, "shares_of_the_lowest_empty_state_percent": {"Ra 6d": 86, "Ca 3d": 10, "the rest": 4}}, "ground_state": {"method": "r²SCAN", "program": "our DFT code", "energy_above_hull_meV_per_atom": 0, "magnetic_order": "none"}, "notes_on_the_results": {"notes": ["The remaining notes are on the crystal's structure and ground state.", "An estimate puts this formula's other structure higher. It rests on a stored DFT result in our DFT code's r²SCAN+rVV10, shifted by a fit to the scale of our DFT code's r²SCAN. Only the shift depends on a structure that a learned potential relaxed.", "In r²SCAN, a gap as narrow as this crystal's is often half the real one, or less."]}, "run_times": {"this_property": ["Our DFT code, r²SCAN single point with density of states, 2 runs (6 atoms, 144 k-points, 847-point k-mesh for the density of states): 13 to 15 s each on 16 vCPUs (Intel Xeon).", "Of these, the runs added for the analysis of the shells (methods run: r²SCAN) used 4.0 vCPU-minutes.", "Of these, the runs added for the analysis of the band edges (methods run: r²SCAN) used 3.5 vCPU-minutes.", "A calculation may also rest on runs that weren't added for it."]}}